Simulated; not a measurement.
{"formula": "Ca6Si2NH", "space_group": "P2_1/c", "property": "orbital make-up of the electronic states", "method": {"name": "r²SCAN, with Löwdin's projections of the states", "program": "our DFT code", "known_error": "In our tests on 61 crystals, our DFT code and VASP agreed within 0.05 eV on a centre and 1 point on a share nine times in ten, but another choice of orbitals often changes a share by 10 to 60% of itself, and typically moves a centre by 0.1 eV, or by 0.3 for an early metal's d and 0.7 for a metal's p."}, "notes": ["Our DFT code projects the states on free atoms' orbitals, made orthogonal by Löwdin's method, and our own script averages over energy, so counts and shares are approximate.", "A shell's centre is the mean energy of the middle 80% of its filled states, over all its element's atoms, and its marks are the means around their 10% and 90% points. Its count includes its share of the bonds, so a formally empty shell has one too.", "What a shell has below the lowest energy that is counted, as in the 2s bands of N, O and F, is left out, so its count can be short.", "Energies are from the valence-band top, and states are counted down to −12 eV. A shell may have gaps between its marks, so its centre is a mean and needn't be a level. Weight in a distant band can pull a mark far out, and the centre too.", "The shares of the highest filled and the lowest empty state are means over any states that are degenerate with them. Those within 0.3 eV can differ, since a flatter band nearby can outweigh that state.", "The rest of the states lies in shells that aren't named, such as most elements' outer s, or in no orbital, as between the atoms. Most metals' empty p shells aren't projected on, so their neighbours' counts and shares take in part of that weight.", "The empty d shell of Ca is projected on for the shares, and not for the counts.", "The d shell of Ca is wide enough to take in part of the neighbours' states, so its weight in the filled states can be too high."], "structure": {"cell": {"a": 6.782, "b": 6.798, "c": 11.743, "beta": 125.23}, "sites": [["Ca", "4e", 0.1819, 0.0085, 0.2406], ["Ca", "4e", 0.2373, 0.7263, 0.0305], ["Ca", "4e", 0.3036, 0.208, 0.0307], ["Si", "4e", 0.2552, 0.0268, 0.7499], ["N", "2a", 0, 0, 0], ["H", "2d", 0.5, 0, 0.5]], "relaxed_in": "r²SCAN", "starting_structure": "a guess, made by putting other elements into another crystal's structure, and relaxing or resizing it with learned potentials"}, "values": {"filled_shells": {"Si 3p": {"electrons_per_atom": 4.4, "centre_eV": -0.9, "lower_mark_eV": -2.0, "upper_mark_eV": -0.3}, "N 2p": {"electrons_per_atom": 4.9, "centre_eV": -2.28, "lower_mark_eV": -2.6, "upper_mark_eV": -1.2}, "H 1s": {"electrons_per_atom": 1.7, "centre_eV": -4.91, "lower_mark_eV": -5.1, "upper_mark_eV": -3.0}}, "shares_within_0.3_eV_of_the_valence_band_top_percent": {"Si 3p": 64, "Ca 3d": 32, "N 2p": 1, "the rest": 4}, "shares_within_0.3_eV_of_the_conduction_band_bottom_percent": {"Ca 3d": 82, "Si 3p": 3, "N 2p": 1, "the rest": 15}, "shares_of_the_highest_filled_state_percent": {"Si 3p": 75, "Ca 3d": 18, "the rest": 7}, "shares_of_the_lowest_empty_state_percent": {"Ca 3d": 85, "the rest": 15}}, "ground_state": {"method": "r²SCAN", "program": "our DFT code", "energy_above_hull_meV_per_atom": 0, "magnetic_order": "none"}, "notes_on_the_results": {"notes": ["The remaining notes are on the crystal's structure and ground state.", "At its size, the gap in r²SCAN is typically 20 to 40% too narrow, by our tests, and can be under half the real one."]}, "run_times": {"this_property": ["Our DFT code, r²SCAN single point with density of states, 2 runs (20 atoms, 48 k-points, 384-point k-mesh for the density of states): 73 s each on 16 vCPUs (Intel Xeon).", "Of these, the runs added for the analysis of the shells (methods run: r²SCAN) used 19 vCPU-minutes.", "Of these, the runs added for the analysis of the band edges (methods run: r²SCAN) used 19 vCPU-minutes.", "A calculation may also rest on runs that weren't added for it."]}}